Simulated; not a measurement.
{"film": "amorphous In–Ga–Zn oxide (In:Ga:Zn = 2:1:2)", "defect": "an oxygen vacancy", "series": "Oxygen vacancies in amorphous In–Ga–Zn oxide (In:Ga:Zn = 2:1:2), from site to site", "method": "Plane-wave PAW DFT in our DFT code, at the one k-point (¼, ¼, ¼) and at the film's own fixed lattice. r²SCAN found the structures, with the middle of a smooth cutoff at 330 eV in the searches and then at 540 eV. HSE06, DD-PBE0 and HISS are single points at those structures, at 510 eV. DD-PBE0 has 1/ε∞ = 0.265 of exact exchange, by the film's calculated ε∞, and HISS is a double range-separated hybrid. An even number of electrons was relaxed without spin, and then tested for a lower magnetic state in r²SCAN, but in the hybrids only at saddles with a narrow gap. \"HSE06, relaxed\" is no single point, but has each structure converged again in HSE06. At each charge DFT relaxed starting structures about the site, and for a full shell that stayed there a learned potential proposed more. The lowest form at the site was taken, which needn't be the lowest in the cell. Where hops were searched, it then settled, step by step, into any lower minimum that it reaches with its electrons kept, either over less than 0.2 eV or, if that minimum is no hop away, by a way no higher than its lowest hop. Values are for the settled form unless they say otherwise. A vacancy lies at that O site of the perfect film which is left over when all O are matched to those by the least movement, so it can move while trapped electrons stay on some of the same metals. An ionised one often settles at another site, and its main level then includes that move. Annealing, which wasn't done, would let an ionised one find lower sites and the glass close up further about it, and so raise its levels. A hop moves an O or H by over 1.5 Å to another site, or changes what an H is bonded to. It keeps any trapped electrons at every minimum and saddle on its way, and in r²SCAN has a barrier back of at least 0.15 eV. Its barrier is r²SCAN's highest saddle over the start, with no zero-point energy or correction for images. Where it has several, those within 0.1 eV of that one were tested too, and some lower ones, as where its prefactor is large. Its rate adds the waiting time over any of them that lengthens the wait by a quarter or more in some method. An untested one may still be the slowest. A rate is along that one way, and counts no time in any minimum but the start. A hop's end may fall further. A single hop may be undone, so these aren't the activation energies of diffusion. Climbing-image nudged elastic bands (NEBs) ran towards the likeliest neighbouring minima. A saddle was sought at each hump, and any that converged was relaxed down both sides, until saddles, or NEBs with no hump, joined the two ends, or a few rounds had run. The lowest hops found are given, with each sort of end in turn. Rates are from harmonic transition-state theory with quantum modes and no thermal expansion, times Skodje and Truhlar's tunnelling factor for a parabolic barrier. A prefactor is one saddle's rate divided by exp(−barrier/kT), so it includes the zero-point energy, which the barrier leaves out. Every method's rate has r²SCAN's prefactor, in which any other mode within 15 cm⁻¹ of zero counts as 15. The modes are the whole cell's, at the lower cutoff. Structures and charges are r²SCAN's. In, Ga and Zn count as bonded to O within 2.65, 2.35 and 2.5 Å, and to H within 2.45, 2.2 and 2.25. A bond to O is broken or made if it passes that by 0.15 Å on both sides. Coordinates are in Å from the O, the vacant site, the H or the middle of two H.", "film's_making": "The film is modelled by 7 cubic, periodic and stoichiometric cells of 161 atoms, with no surface and no hydrogen of their own. A learned potential cooled each from a melt, at 10 K/ps from 1,900 to 700 K, at no pressure. 1 more of this film's cells was dropped for beginning to crystallise. r²SCAN relaxed the cells to zero pressure, though a cube keeps a shear stress of about 1 GPa, and aged them: it put a vacancy (neutral, and +2) or a proton at each O, or a hydride beside each metal atom, relaxed, undid that and relaxed again, and kept any form that was over 0.04 eV lower with no O–O or metal–metal bond. A wider search can still find lower ones. A sputtered or ALD film isn't made so, and its structure may differ.", "known_errors": "At 34 sites r²SCAN's search was repeated with twice the effort and another seed. Of their 50 lowest barriers, 37 stayed within 0.05 eV. The rest moved by a median of 24%, and three several-fold, mostly as the defect began in another form. At the full cutoff and with opposite finite differences, 12 hops' r²SCAN prefactors moved by 0.08 of a decade (root mean square; 20%), but the harmonic approximation itself wasn't tested. Converged again in cells eight times as large, in r²SCAN at the lower cutoff, 61 barriers moved by 0.10 eV (root mean square; 12% of their mean), and most where the defect rearranges the film widely. Nine more had saddles whose filled level lay over r²SCAN's conduction edge or within 0.3 eV of it, and at least four of those ionised. Even with their electrons kept at the defect, the nine fell by 25% on average (17% in HSE06 at those structures), and two by over 75%. At the same structures, 31 r²SCAN barriers differed in VASP by 0.05 eV (root mean square; 6%). Against the RPA at the same structures, 36 barriers of defects with H were on average 12% lower in r²SCAN, and 7 to 8% in HSE06 and DD-PBE0, while HISS's scattered by 12%. For 24 of bare vacancies, the root mean square difference was 5% in HSE06 and DD-PBE0, 10% in r²SCAN and 14% in HISS. ", "lab_check": "We found no measured barrier or rate that is known to be this defect's, so these values are unchecked. Models of films' anneals and transistors' drift that were built on like calculations have missed their tests against measurements.", "cell": {"atoms": "In28 Ga14 Zn28 O91", "side_Å": 12.74, "film's_density_g/cm³": 6.03}, "site": "cell 1, site 93 (In2Zn2), an O that was chosen at random, apart from its cell's others, but its defect then led to a lower form of the cell, in which it needn't be a typical one", "charges": [{"charge": "+2", "start": {"vacant_O_site_in_the_perfect_film,_which_isn't_the_chosen_one": {"its_metals_(and_how_many_O_each_has)": "Ga at 1.85 Å (4 O), Zn at 2.07 Å (5 O), In at 2.12 Å (4 O)", "Bader_charge_e": -1.31, "electron's_potential_energy_over_the_mean_at_O_eV": 0.3}}, "search": "18 relaxations at neighbouring places, 41 NEBs and 43 saddles", "hops": [{"hop": "the vacancy moves", "saddles_on_the_way": 2, "at_the_highest": "a rearrangement on the way", "film's_change": {"furthest_move": "O by 1.85 Å", "move_over_0.5_Å": "2 O, 1 Ga and 1 In", "bonds_broken": "3 In–O and 1 Ga–O", "bonds_made": "3 In–O, 1 Ga–O and 1 Zn–O"}, "saddle": {"its_unstable_mode_moves_most": "O", "moving_O's_metals": "Zn at 1.91 Å (4 O), In at 2.12 Å (5 O)", "atoms_within_3.5_Å_of_the_moving_O_xyz": "O 0.00 0.00 0.00; Zn -0.65 0.96 -1.52; In -0.39 -2.01 -0.55; Ga 2.39 -0.52 -0.59; O 1.72 -2.15 -0.16; O -0.40 -0.50 -2.90; In -2.07 0.04 2.22; In 0.52 2.48 1.95; O -2.67 1.31 -1.45; O 2.02 1.24 2.48; O -1.08 3.18 0.80; O -0.04 2.65 -2.24", "imaginary_wavenumber_cm⁻¹": 189}, "end": {"metals_about_the_emptied_site": "In2Zn"}, "end_over_the_start_eV": {"r²SCAN": 1.14, "HSE06": 1.33, "DD-PBE0": 1.36, "HISS": 1.62}, "barrier_eV": {"r²SCAN": 1.39, "HSE06": 1.52, "DD-PBE0": 1.55, "HISS": 1.76, "HSE06, relaxed": 1.51}, "barrier's_range_across_methods": {"eV": 0.38, "percent_of_their_mean": 24}, "zero-point_change_eV": -0.04, "rates": {"100 °C": {"prefactor_THz": 96.0, "log10_of_the_rate_per_second": {"r²SCAN": -4.7, "HSE06": -6.6, "DD-PBE0": -7.0, "HISS": -9.8, "HSE06, relaxed": -6.4}, "range_in_decades": 5.1}, "250 °C": {"prefactor_THz": 85.0, "log10_of_the_rate_per_second": {"r²SCAN": 0.6, "HSE06": -0.7, "DD-PBE0": -1.0, "HISS": -3.1, "HSE06, relaxed": -0.6}, "range_in_decades": 3.6}, "400 °C": {"prefactor_THz": 81.0, "log10_of_the_rate_per_second": {"r²SCAN": 3.5, "HSE06": 2.5, "DD-PBE0": 2.3, "HISS": 0.7, "HSE06, relaxed": 2.6}, "range_in_decades": 2.8}}, "notes": ["At the end, relaxing in HSE06 led to another structure, with a move of 0.5 Å, so that has no value."]}, {"hop": "the vacancy moves", "saddles_on_the_way": 3, "at_the_highest": "a rearrangement on the way", "film's_change": {"furthest_move": "O by 1.67 Å", "move_over_0.5_Å": "3 O, 4 Zn and 1 Ga", "bonds_broken": "1 In–O, 1 Ga–O and 5 Zn–O", "bonds_made": "1 Ga–O and 3 Zn–O"}, "saddle": {"its_unstable_mode_moves_most": "Ga", "moving_O's_metals": "Zn at 1.94 Å (4 O), Ga at 1.97 Å (4 O), In at 2.24 Å (6 O)", "atoms_within_3.5_Å_of_the_moving_O_xyz": "O 0.00 0.00 0.00; Zn -1.75 -0.68 0.49; Ga 0.15 -1.24 -1.53; In 0.67 2.10 -0.40; Ga 1.54 -1.67 0.92; O 1.83 -1.79 -0.94; O -1.41 -2.11 -1.04; O 0.09 -0.18 -3.01; O 2.33 1.49 -1.38; O 0.85 2.54 1.70; O -1.94 -1.70 2.13; O 2.90 -0.76 1.65; O 0.62 -3.06 1.54; Zn 2.98 -0.25 -1.79", "imaginary_wavenumber_cm⁻¹": 102}, "end": {"metals_about_the_emptied_site": "In2Zn2"}, "end_over_the_start_eV": {"r²SCAN": 1.04, "HSE06": 1.01, "DD-PBE0": 1.02, "HISS": 1.1, "HSE06, relaxed": 1.02}, "barrier_eV": {"r²SCAN": 1.4, "HSE06": 1.35, "DD-PBE0": 1.37, "HISS": 1.44, "HSE06, relaxed": 1.36}, "barrier's_range_across_methods": {"eV": 0.08, "percent_of_their_mean": 6}, "zero-point_change_eV": 0.01, "rates": {"100 °C": {"prefactor_THz": 4.4, "log10_of_the_rate_per_second": {"r²SCAN": -6.2, "HSE06": -5.6, "DD-PBE0": -5.9, "HISS": -6.8, "HSE06, relaxed": -5.7}, "range_in_decades": 1.1}, "250 °C": {"prefactor_THz": 5.0, "log10_of_the_rate_per_second": {"r²SCAN": -0.7, "HSE06": -0.3, "DD-PBE0": -0.5, "HISS": -1.1, "HSE06, relaxed": -0.4}, "range_in_decades": 0.8}, "400 °C": {"prefactor_THz": 5.3, "log10_of_the_rate_per_second": {"r²SCAN": 2.3, "HSE06": 2.6, "DD-PBE0": 2.5, "HISS": 2.0, "HSE06, relaxed": 2.6}, "range_in_decades": 0.6}}}, {"hop": "the vacancy moves", "saddles_on_the_way": 1, "film's_change": {"furthest_move": "O by 3.19 Å", "move_over_0.5_Å": "1 O, 1 Ga and 1 Zn", "bonds_broken": "1 In–O, 1 Ga–O and 2 Zn–O", "bonds_made": "2 In–O and 2 Zn–O"}, "saddle": {"its_unstable_mode_moves_most": "O", "moving_O's_metals": "Ga at 1.75 Å (3 O), Zn at 2.01 Å (5 O)", "atoms_within_3.5_Å_of_the_moving_O_xyz": "O 0.00 0.00 0.00; Ga 1.65 -0.04 -0.60; Zn -1.57 0.56 -1.12; O -2.53 -0.60 0.33; In -0.45 1.98 2.07; In -1.74 -2.37 -0.28; O 1.79 -0.53 -2.38; O -1.39 -0.85 -2.61; O 3.12 0.45 0.23; O 1.12 0.94 2.82; O -1.06 2.24 -2.04; Ga 0.22 -0.53 -3.43", "imaginary_wavenumber_cm⁻¹": 124}, "end": {"metals_about_the_emptied_site": "InGaZn"}, "end_over_the_start_eV": {"r²SCAN": 1.29, "HSE06": 1.42, "DD-PBE0": 1.43, "HISS": 1.57, "HSE06, relaxed": 1.4}, "barrier_eV": {"r²SCAN": 1.59, "HSE06": 1.69, "DD-PBE0": 1.71, "HISS": 1.89, "HSE06, relaxed": 1.68}, "barrier's_range_across_methods": {"eV": 0.29, "percent_of_their_mean": 17}, "zero-point_change_eV": -0.01, "rates": {"100 °C": {"prefactor_THz": 8.4, "log10_of_the_rate_per_second": {"r²SCAN": -8.6, "HSE06": -10.0, "DD-PBE0": -10.2, "HISS": -12.6, "HSE06, relaxed": -9.7}, "range_in_decades": 4.0}, "250 °C": {"prefactor_THz": 8.3, "log10_of_the_rate_per_second": {"r²SCAN": -2.4, "HSE06": -3.4, "DD-PBE0": -3.6, "HISS": -5.3, "HSE06, relaxed": -3.2}, "range_in_decades": 2.8}, "400 °C": {"prefactor_THz": 8.3, "log10_of_the_rate_per_second": {"r²SCAN": 1.0, "HSE06": 0.2, "DD-PBE0": 0.1, "HISS": -1.2, "HSE06, relaxed": 0.4}, "range_in_decades": 2.2}}}]}, {"charge": "0", "start": {"vacant_O_site_in_the_perfect_film": {"its_metals_(and_how_many_O_each_has)": "Zn at 2.00 Å (4 O), Zn at 2.05 Å (5 O), In at 2.13 Å (4 O), In at 2.23 Å (6 O)", "Bader_charge_e": -1.3, "electron's_potential_energy_over_the_mean_at_O_eV": 0.03}, "trapped_electrons": {"of_the_highest_filled_level": "In with 3 O has 16% (and gains 0.55 e), Zn with 3 O has 15% (and gains 0.38 e)", "closest_of_those_metals": "In–Zn at 2.56 Å, against 2.93 in the perfect film"}}, "search": "14 relaxations at neighbouring places, 13 NEBs and 16 saddles", "ionising": "It can give electrons to the conduction band. In r²SCAN the lowest such way found has its top 0.23 eV over the start. That is only an upper bound, and has no rate, since the band lies well over its true edge at this k-point.", "hops": "None with a converged saddle and its electrons trapped all the way was found within about 3.5 eV, which doesn't show that there is none."}], "note_on_the_runs": "A run of rough relaxations has up to four, with the time of all and the steps of the longest.", "run_times": ["rough r²SCAN relaxations of a search, in our DFT code, 11 runs (160 atoms): 104 to 638 s each on 8 vCPUs (AMD EPYC, Intel Xeon).", "rough r²SCAN bands, with their saddles and descents, in our DFT code, 54 runs (160 atoms): 57 to 1,725 s each on 8 vCPUs (AMD EPYC, Intel Xeon).", "r²SCAN saddle search and single point, in our DFT code, 4 runs (160 atoms): 170 to 389 s each on 8 vCPUs (AMD EPYC, Intel Xeon).", "single points in HSE06, DD-PBE0, HISS, with the search for lower states, in our DFT code, 6 runs (160 atoms): 35 to 37 s each on one H200.", "HSE06 saddle search and single point, in our DFT code, 3 runs (160 atoms): 25 to 28 s each on one H200.", "r²SCAN relaxation and single point, in our DFT code, 3 runs (160 atoms): 225 to 308 s each on 8 vCPUs (Intel Xeon).", "HSE06 relaxation and single point, in our DFT code, 3 runs (160 atoms): 19 to 21 s each on one H200.", "the whole cell's rough r²SCAN force constants, by finite differences, in our DFT code, 4 runs (160 atoms): 145 to 154 s each on one H200.", "the whole cell's rough r²SCAN force constants, by finite differences, in our DFT code (160 atoms): 190 s on one H100.", "single points in r²SCAN, HSE06, DD-PBE0, HISS, with the search for lower states, in our DFT code, 2 runs (160 atoms): 39 to 42 s each on one H100."]}